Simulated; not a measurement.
{"formula": "RaNb2O6", "space_group": "P2_1/c", "property": "band gap", "method": {"name": "HSE06, without phonons or spin–orbit coupling, but for the values that name the coupling", "program": "dft"}, "notes": ["The change that spin–orbit coupling makes to the gap is from HSE06 made self-consistent with it.", "Coordinates of k are in the reciprocal axes of the conventional cell.", "The remaining notes are on the crystal's structure and ground state.", "Nearly all the compounds of Ra from which the hull is built are copies of like elements' compounds, so a missing competing phase is likelier than usual."], "values": {"band_gap_eV": 4.11, "gap_type": "indirect", "valence_top_at": "zone-boundary point k = (0.5, 0, 0)", "conduction_bottom_at": "Γ", "least_direct_gap_eV": 4.61, "least_direct_gap_at": "Γ", "band_gap_with_spin_orbit_eV": 4.1, "least_direct_gap_with_spin_orbit_eV": 4.57}, "structure": {"cell": {"a": 4.015, "b": 6.145, "c": 10.484, "beta": 90.43}, "sites": [["Ra", "2a", 0, 0, 0], ["Nb", "4e", 0.4587, 0.043, 0.3495], ["O", "4e", 0.0003, 0.5741, 0.154], ["O", "4e", 0.4987, 0.6288, 0.6998], ["O", "4e", 0.503, 0.1942, 0.534]], "relaxed_in": "r²SCAN", "starting_structure": "a guess, made by putting other elements into another crystal's structure, with its cell estimated from like compounds, by learned potentials and a fit to DFT's volumes"}, "ground_state": {"method": "r²SCAN", "program": "dft", "energy_above_hull_meV_per_atom": 0, "band_gap_eV": 3.14, "band_gap_with_spin_orbit_eV": 3.14, "magnetic_order": "none"}, "notes_on_the_results": {"on_the_method": {"known_error": "In our tests on 35 oxides of early transition metals to which it gave over 4 eV, HSE06's gap was always wider than the measured one, mostly an edge of absorption, by 1.0 eV on average."}}, "run_times": {"this_property": ["HSE06 single point with band energies (18 atoms, 24 k-points, bands at 4 k-points): 13 s on 16 vCPUs (AMD EPYC).", "HSE06 single point (18 atoms, 16 k-points): 13 s on 16 vCPUs (Intel Xeon).", "HSE06+SOC single point (18 atoms, 16 k-points): 4.5 min on 32 vCPUs (Intel Xeon).", "Together these used 2.5 vCPU-hours."]}}